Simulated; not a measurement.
{"formula": "BaPtAl9", "space_group": "P6_3/mmc", "property": "orbital make-up of the electronic states", "method": {"name": "r²SCAN, with Löwdin's projections of the states", "program": "our DFT code", "known_error": "In our tests on 61 crystals, our DFT code and VASP agreed within 0.05 eV on a centre and 1 point on a share nine times in ten, but another choice of orbitals often changes a share by 10 to 60% of itself, and typically moves a centre by 0.1 eV, or by 0.3 for an early metal's d and 0.7 for a metal's p."}, "notes": ["Our DFT code projects the states on free atoms' orbitals, made orthogonal by Löwdin's method, and our own script averages over energy, so counts and shares are approximate.", "A shell's centre is the mean energy of the middle 80% of its filled states, over all its element's atoms, and its marks are the means around their 10% and 90% points. Its count includes its share of the bonds, so a formally empty shell has one too.", "Energies are from the Fermi level, and states are counted down to −12 eV, or −17 for Ba 5p and Al 3p. A shell may have gaps between its marks, so its centre is a mean and needn't be a level. Weight in a distant band can pull a mark far out, and the centre too.", "Densities of states are of both spins, and are converged to about 5%, except beside narrow peaks and in dips. Those at the Fermi level are averaged over about 0.1 eV, so beside a steep edge they take in its tail.", "The rest of the states lies in shells that aren't named, such as most elements' outer s, or in no orbital, as between the atoms. Most metals' empty p shells aren't projected on, so their neighbours' counts and shares take in part of that weight.", "The empty d shell of Ba is projected on for the shares, and not for the counts.", "The d shell of Ba is wide enough to take in part of the neighbours' states, so its weight at the Fermi level can be too high.", "These states are calculated without spin–orbit coupling, which would split Ba 5p and Pt 5d."], "values": {"filled_shells": {"Ba 5p": {"electrons_per_atom": 5.9, "centre_eV": -13.88, "lower_mark_eV": -14.0, "upper_mark_eV": -12.4}, "Pt 5d": {"electrons_per_atom": 9.0, "centre_eV": -5.22, "lower_mark_eV": -6.5, "upper_mark_eV": -3.2}, "Al 3p": {"electrons_per_atom": 2.2, "centre_eV": -3.83, "lower_mark_eV": -8.4, "upper_mark_eV": -0.9}}, "states_at_the_fermi_level_per_eV_per_atom": 0.25, "mean_states_per_eV_per_atom_in_ranges_from_the_fermi_level": {"−1.5 to 0 eV": 0.32, "−0.3 to 0 eV": 0.31, "0 to 0.3 eV": 0.3, "0 to 1.5 eV": 0.35}, "shares_at_the_fermi_level_percent": {"Al 3p": 57, "Ba 5d": 12, "Pt 5d": 4, "the rest": 28}, "states_at_the_fermi_level_per_eV_per_atom_of_its_element": {"Ba 5d": 0.32, "Pt 5d": 0.1, "Al 3p": 0.18}}, "structure": {"cell": {"a": 7.657, "c": 8.309}, "sites": [["Ba", "2b", 0, 0, 0.25], ["Pt", "2c", "1/3", "2/3", 0.25], ["Al", "6h", 0.5271, 0.0542, 0.25], ["Al", "12k", 0.2101, 0.4202, 0.007]], "relaxed_in": "r²SCAN", "starting_structure": "a guess, made by putting other elements into another crystal's structure, and relaxing or resizing it with learned potentials"}, "ground_state": {"method": "r²SCAN", "program": "our DFT code", "energy_above_hull_meV_per_atom": 7, "magnetic_order": "none"}, "notes_on_the_results": {"notes": ["Within 1.5 eV of the Fermi level the density of states, per eV and atom and averaged over about 0.1 eV, is highest (0.56) at +0.85 eV. It stays above half of that from +0.12 to +1.08 eV. Within 1.5 eV of the Fermi level it is lowest (0.21) at +1.30 eV."]}, "run_times": {"this_property": ["Our DFT code, r²SCAN single point with density of states, 2 runs (22 atoms, 180 k-points, 800-point k-mesh for the density of states): 27 to 29 s each on 16 vCPUs (AMD EPYC).", "Of these, the runs added for the analysis of the shells (methods run: r²SCAN) used 7.2 vCPU-minutes.", "Of these, the runs added for the analysis of the Fermi level (methods run: r²SCAN) used 7.7 vCPU-minutes.", "A calculation may also rest on runs that weren't added for it."]}}